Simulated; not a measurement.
{"formula": "Mn2WSe4", "space_group": "P1", "property": "phonon spectrum", "method": {"name": "harmonic phonons by finite displacements in r²SCAN", "program": "The DFT code for the forces and phonopy 4.13 for the dynamical matrices, with our own scripts for the force constants, their interpolation and the sums", "known_error": "In our tests on crystals that r²SCAN makes magnetic metals, the highest optical frequency at Γ, without any longitudinal shift, was typically 4% from the measured one and at worst 19% (12 crystals), but it gave a stable ferromagnet (hcp Co) a large imaginary mode in two programs. Those tests had phonopy's usual interpolation, and not this one, which hasn't been tested against measurement. It's least sure for the softest sound waves, which it can make too stiff or too soft, and so for the displacements, above all in layers, chains or molecules."}, "notes": ["The force constants are from frozen waves at 8 distinct wavevectors, on a superlattice that is at least 13 Å across.", "The electrons are smeared by 0.15 eV, which weakens any anomaly that comes from the Fermi surface.", "The sums over the modes are given whether or not the crystal survives to each temperature, and leave out anharmonicity, thermal expansion, the electrons' part and the spins' part.", "The k-points can move a metal's low modes far: in our tests a denser mesh raised one by half in one metal, and made a large imaginary one real in another.", "An instability that the Fermi surface causes between the calculated wavevectors could be missed, as could a weak one to a uniform strain.", "The Debye temperature is that of a Debye spectrum with the same mean frequency, and can lie far from the usual one, which rests on the sound waves.", "Wavevectors q are in the reciprocal axes of the conventional cell.", "The values leave out spin–orbit coupling.", "The remaining notes are on the crystal's structure and ground state.", "Without a U, r²SCAN can turn an insulating sulfide or selenide with moments into a metal, as r²SCAN did GaV₄S₈ in our tests, though most such metals had no gap in HSE06 either.", "r²SCAN can give a metal moments that are too large, or that the real one lacks, and can choose the wrong order."], "caution": "Some of these results are doubtful; see the notes after them.", "values": {"has_imaginary_modes": false, "highest_frequency_cm-1": 294, "optical_frequencies_at_gamma_cm-1": [73, 77, 84, 94, 98, 106, 108, 110, 116, 118, 126, 129, 133, 134, 140, 143, 151, 154, 157, 159, 166, 174, 186, 192, 194, 203, 205, 209, 216, 218, 223, 228, 233, 241, 252, 259, 268, 278, 294], "frequencies_at_zone_boundary_cm-1": {"q = (0, 0, 1/2)": [28, 28, 58, 62, 65, 86, 96, 98, 104, 108, 112, 117, 120, 126, 128, 130, 138, 141, 145, 150, 152, 157, 159, 165, 176, 183, 188, 194, 200, 206, 214, 217, 220, 223, 226, 234, 243, 255, 264, 269, 277, 292], "q = (0, 1/2, 0)": [30, 32, 61, 63, 66, 83, 87, 102, 104, 106, 112, 117, 118, 124, 126, 131, 134, 138, 145, 150, 154, 154, 158, 164, 173, 184, 191, 199, 202, 205, 214, 217, 219, 223, 226, 233, 239, 252, 258, 268, 279, 294], "q = (1/2, 0, 0)": [33, 33, 60, 63, 66, 83, 93, 99, 101, 105, 108, 112, 118, 123, 131, 135, 137, 139, 146, 152, 154, 156, 158, 164, 168, 186, 193, 195, 202, 203, 207, 212, 220, 224, 230, 236, 241, 250, 258, 269, 277, 294], "q = (0, 1/2, 1/2)": [43, 51, 65, 67, 70, 72, 92, 97, 101, 108, 112, 116, 118, 126, 128, 129, 137, 141, 142, 150, 151, 155, 159, 162, 177, 180, 192, 194, 200, 210, 215, 218, 221, 224, 225, 234, 240, 256, 262, 269, 276, 292], "q = (1/2, 0, 1/2)": [45, 50, 65, 67, 71, 73, 95, 96, 100, 104, 110, 114, 118, 123, 126, 133, 138, 140, 143, 151, 154, 156, 158, 165, 174, 179, 190, 197, 199, 202, 214, 218, 221, 223, 228, 235, 240, 255, 262, 269, 276, 292], "q = (1/2, 1/2, 0)": [48, 52, 68, 69, 71, 75, 92, 95, 103, 103, 109, 111, 117, 124, 128, 133, 138, 140, 144, 147, 152, 155, 159, 162, 169, 184, 192, 197, 200, 205, 211, 216, 221, 224, 228, 236, 238, 250, 257, 269, 278, 293], "q = (1/2, 1/2, 1/2)": [54, 56, 69, 74, 79, 80, 89, 97, 102, 103, 105, 112, 115, 123, 124, 131, 136, 138, 145, 150, 151, 155, 157, 163, 175, 181, 191, 196, 198, 209, 213, 215, 221, 225, 226, 235, 238, 255, 261, 271, 275, 292]}, "dispersion_cm-1": {"(ζ, 0, 0)": {"ζ = 0": [0, 0, 0, 73, 77, 84, 93, 98, 106, 108, 110, 116, 118, 125, 129, 133, 134, 140, 143, 151, 154, 157, 159, 166, 174, 187, 192, 194, 203, 205, 209, 216, 218, 223, 228, 233, 241, 252, 259, 268, 278, 294], "ζ = 1/4*": [19, 20, 43, 70, 76, 80, 95, 97, 102, 107, 111, 114, 120, 126, 129, 132, 136, 140, 144, 152, 153, 156, 160, 166, 170, 186, 192, 195, 202, 204, 208, 214, 219, 223, 229, 234, 241, 251, 258, 269, 278, 294], "ζ = 1/2": [33, 33, 60, 63, 66, 83, 93, 99, 101, 105, 108, 112, 118, 123, 131, 135, 137, 139, 146, 152, 154, 156, 158, 164, 168, 186, 193, 195, 202, 203, 207, 212, 220, 224, 230, 236, 241, 250, 258, 269, 277, 294]}, "(0, ζ, 0)": {"ζ = 0": [0, 0, 0, 73, 77, 84, 93, 98, 106, 108, 110, 116, 118, 125, 129, 133, 134, 140, 143, 151, 154, 157, 159, 166, 174, 187, 192, 194, 203, 205, 209, 216, 218, 223, 228, 233, 241, 252, 259, 268, 278, 294], "ζ = 1/4*": [19, 19, 42, 70, 74, 83, 89, 101, 104, 108, 112, 115, 119, 127, 128, 132, 136, 139, 143, 152, 152, 156, 159, 164, 173, 186, 190, 197, 203, 205, 212, 216, 219, 223, 227, 233, 240, 252, 258, 268, 278, 294], "ζ = 1/2": [30, 32, 61, 63, 66, 83, 87, 102, 104, 106, 112, 117, 118, 124, 126, 131, 134, 138, 145, 150, 154, 154, 158, 164, 173, 184, 191, 199, 202, 205, 214, 217, 219, 223, 226, 233, 239, 252, 258, 268, 279, 294]}, "(0, 0, ζ)": {"ζ = 0": [0, 0, 0, 73, 77, 84, 93, 98, 106, 108, 110, 116, 118, 125, 129, 133, 134, 140, 143, 151, 154, 157, 159, 166, 174, 187, 192, 194, 203, 205, 209, 216, 218, 223, 228, 233, 241, 252, 259, 268, 278, 294], "ζ = 1/4*": [18, 18, 40, 68, 73, 85, 95, 98, 107, 109, 111, 116, 119, 126, 129, 131, 137, 140, 143, 150, 152, 156, 160, 166, 177, 184, 190, 194, 201, 205, 213, 216, 219, 223, 227, 233, 242, 254, 260, 269, 277, 293], "ζ = 1/2": [28, 28, 58, 62, 65, 86, 96, 98, 104, 108, 112, 117, 120, 126, 128, 130, 138, 141, 145, 150, 152, 157, 159, 165, 176, 183, 188, 194, 200, 206, 214, 217, 220, 223, 226, 234, 243, 255, 264, 269, 277, 292]}}, "density_of_states": {"bin_width_cm-1": 20, "percent_of_modes": [0, 2, 4, 6, 6, 11, 11, 13, 5, 8, 10, 10, 5, 6, 2]}, "mean_frequency_cm-1": 161, "mean_frequency_by_element_cm-1": {"Mn": 192, "W": 135, "Se": 152}, "debye_temperature_of_the_mean_frequency_K": 309, "widest_gap_cm-1": 13, "branch_groups": [{"branches": 37, "range_cm-1": [0, 243], "kinetic_energy_percent": {"Se": 60, "Mn": 25, "W": 15}}, {"branches": 4, "range_cm-1": [250, 279], "kinetic_energy_percent": {"Mn": 52, "Se": 40}}, {"branches": 1, "range_cm-1": [292, 294], "kinetic_energy_percent": {"Mn": 69, "Se": 30}}], "zero_point_energy_meV_per_atom": 29.9, "vibrational_free_energy_meV_per_atom": {"50 K": 29, "100 K": 25, "200 K": 5, "298 K": -26, "600 K": -164, "1000 K": -406}, "vibrational_entropy_J_per_K_mol_atoms": {"50 K": 3.9, "100 K": 12.0, "200 K": 25.6, "298 K": 34.7, "600 K": 51.6, "1000 K": 64.2}, "isochoric_heat_capacity_J_per_K_mol_atoms": {"50 K": 7.5, "100 K": 16.2, "200 K": 22.0, "298 K": 23.6, "600 K": 24.6, "1000 K": 24.8}, "isochoric_specific_heat_at_298_K_J_per_g_K": 0.27, "mean_on_site_force_constant_N_per_m": {"Mn": 134, "W": 244, "Se": 124}, "rms_displacement_along_one_axis_at_298_K_Å": {"Mn": 0.096, "W": 0.082, "Se": 0.097}, "rms_displacement_along_one_axis_at_0_K_Å": {"Mn": 0.045, "W": 0.031, "Se": 0.042}, "rms_displacement_by_axis_at_298_K_Å": {"Mn": {"a": 0.097, "b": 0.095, "c": 0.097}, "W": {"a": 0.082, "b": 0.083, "c": 0.08}, "Se": {"a": 0.098, "b": 0.098, "c": 0.097}}}, "structure": {"cell": {"a": 6.635, "b": 6.752, "c": 6.89, "alpha": 93.03, "beta": 92.02, "gamma": 94.26}, "sites": [["W", "1a", 0, 0, 0], ["W", "1a", 0.3007, 0.8087, 0.8709], ["Mn", "1a", 0.1019, 0.4368, 0.8191], ["Mn", "1a", 0.1435, 0.6932, 0.204], ["Mn", "1a", 0.7529, 0.6444, 0.9686], ["Mn", "1a", 0.9484, 0.7898, 0.6232], ["Se", "1a", 0.1716, 0.0956, 0.6804], ["Se", "1a", 0.2639, 0.6111, 0.5491], ["Se", "1a", 0.3337, 0.0119, 0.1944], ["Se", "1a", 0.4065, 0.5049, 0.0445], ["Se", "1a", 0.6727, 0.9599, 0.7915], ["Se", "1a", 0.7755, 0.4639, 0.6478], ["Se", "1a", 0.8236, 0.8523, 0.2816], ["Se", "1a", 0.9323, 0.3676, 0.1273]], "relaxed_in": "r²SCAN", "starting_structure": "a guess, made by putting other elements into a known structure and scaling its cell"}, "ground_state": {"method": "r²SCAN", "program": "dft", "energy_above_hull_meV_per_atom": 258, "magnetic_order": "antiferromagnetic"}, "notes_on_the_results": {"notes": ["For the interpolation, each force constant is shared among its pair's periodic images, with weights that fall as the seventh power of their distance, and the shares are then adjusted to meet Born and Huang's conditions of rotational invariance and zero stress. That leaves the modes at the superlattice's own wavevectors as they were calculated.", "The zone's boundary is listed only where a wave doubles the cell. The softest mode there has 48% of its kinetic energy on Se, 36% on W and 16% on Mn.", "It's calculated as a metal, without LO–TO splitting, so if the real crystal has a gap, the top of each band of modes may be too low.", "The forces are those of its calculated antiferromagnetic order at 0 K.", "The dispersion's lines are in the reciprocal axes of the conventional cell, and run from Γ up to the wave that doubles the primitive cell. A point with * is interpolated, which is least sure for the lowest branches, and can make a real mode imaginary, or an imaginary one real.", "The remaining notes are on the crystal's structure and ground state.", "Against the structure on which the magnetic orders were first compared, the lowest one's relaxation strains the crystal by up to 1.4% and shifts atoms by up to 0.10 Å."]}, "run_times": {"this_property": ["r²SCAN single point, 379 runs (spin-polarised): from 38 s (28 atoms, 64 k-points) to 5.2 min (56 atoms, 32 k-points) on 16 vCPUs, summing to 14 h.", "phonopy, phonon spectrum and thermal properties from given force constants (14 atoms): 2 s on 4 vCPUs (AMD EPYC).", "phonopy, phonon spectrum and thermal properties from given force constants (14 atoms): 4 s on 1 vCPU (Intel Xeon).", "phonopy, phonon density of states from given force constants (14 atoms): 1 s on 1 vCPU (Intel Xeon).", "phonopy, phonon dispersion from given force constants (14 atoms): 1 s on 1 vCPU (Intel Xeon).", "Together these used 218 vCPU-hours."]}}